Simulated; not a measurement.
{"series": "Bi clusters on monolayer WSe₂", "what_changes": "the number of atoms", "about": "These values are gathered from the members' own records, and the series may have further members that aren't given here. A pair of members is compared in the methods that have both. The methods disagree on it if two put it in opposite orders, each by more than any stated margin, and it's otherwise too close to tell if one is within that margin. Signs are counted likewise. A percentage is null where the mean size is within the margin. Agreement between methods doesn't show that they're right.", "quantities": [{"quantity": "heaped less flat, for the whole cluster (positive if flat is lower), in eV", "methods_and_checks": ["Slab DFT in our DFT code, on the lowest flat and heaped clusters that a search with learned potentials and DFT found. Each semilocal method relaxed those, and any hybrid's or VASP's values are single points. A positive binding is a gain. One that breaks or much stretches a bond of the slab counts as reacted, and is used only where no other was found, or where most clusters react. A cluster is heaped if an atom sits on top of others, or stands over 1.2 Å above one and clearly further from the slab, so an upright one counts. Any other is called flat, and can be tilted, puckered or even three-dimensional. Either may be a saddle. This method missed our own marks against measurements. In r²SCAN+rVV10, dimers' binding on metals had a median error of 47% (0.09 eV; always guessing the measured median gives 34%), too strong in 6 of 14, with the right sign in 10 of 11 changes over 0.1 eV. Lone atoms' binding, nearly all on metals, had a median error of 26% (0.53 eV; always guessing the measured median gives 15%), too strong in 21 of 26, with the right sign in 48 of 62 changes over 0.1 eV. Whether the flat cluster of six is the lower gave the observed wetting in 50 of 59 pairs, and wrongly said 'wets' in 9 and 'does not wet' in 0, while guessing that metals alone are wetted gets 50. No nitride, silica or passivated face was among these. The search can miss a form's lowest cluster, and the slab, its mesh or a sheet's cell can be too small. A search of twice the effort from another seed, on 25 random pairs whose surface mostly stays intact, ended over 0.1 eV lower for 8 of 129 structures and as much higher for 1 (by at most 1.2 eV, or 11% of that one's binding against free atoms). It found 6 forms that the first hadn't, and missed 3. With a denser mesh (and a metal one layer thicker) or a wider sheet, the binding per atom of 12 clusters of four against free atoms moved by at most 0.09 eV (2%). Heaped less flat moved by at most 0.11 eV (10% of its mean size), but for one case whose new search missed the lowest heap, by 2.0 eV."], "members": [{"member": "2 atoms", "note": "Its own record lists doubts.", "r²SCAN+rVV10": 0.11, "PBEsol": 0.05, "rev-vdW-DF2": 0.11, "HSE06+D3(BJ)": 0.27}, {"member": "3 atoms", "note": "Its own record lists doubts.", "r²SCAN+rVV10": 0.22, "PBEsol": 0.22, "rev-vdW-DF2": 0.26}, {"member": "4 atoms", "note": "Its flat form's atoms differ in height by 0.8 Å, so that form isn't a level layer. Its own record lists doubts.", "r²SCAN+rVV10": -1.48, "PBEsol": -1.79, "rev-vdW-DF2": -1.6, "HSE06+D3(BJ)": -1.47}, {"member": "6 atoms", "note": "Its own record lists doubts.", "r²SCAN+rVV10": -2.12, "PBEsol": -2.22, "rev-vdW-DF2": -1.91, "HSE06+D3(BJ)": -2.01}], "agreement": {"margin": 0.05, "all methods": {"on_each_member's_sign": {"agree": 3, "disagree": 0, "too_close_to_tell": 1}, "on_each_pair's_order": {"agree": 6, "disagree": 0}}, "PBEsol against r²SCAN+rVV10": {"on_each_member's_sign": {"agree": 3, "disagree": 0, "too_close_to_tell": 1}, "on_each_pair's_order": {"agree": 6, "disagree": 0}, "mean_difference": -0.118, "mean_absolute_difference_as_percent_of_the_mean_size": 12.0, "mean_absolute_difference_in_changes_between_members_as_percent_of_their_mean_size": 11.3}, "rev-vdW-DF2 against r²SCAN+rVV10": {"on_each_member's_sign": {"agree": 4, "disagree": 0}, "on_each_pair's_order": {"agree": 6, "disagree": 0}, "mean_difference": 0.0325, "mean_absolute_difference_as_percent_of_the_mean_size": 9.4, "mean_absolute_difference_in_changes_between_members_as_percent_of_their_mean_size": 12.0}, "HSE06+D3(BJ) against r²SCAN+rVV10": {"on_each_member's_sign": {"agree": 3, "disagree": 0}, "on_each_pair's_order": {"agree": 3, "disagree": 0}, "mean_difference": 0.0933, "mean_absolute_difference_as_percent_of_the_mean_size": 7.5, "mean_absolute_difference_in_changes_between_members_as_percent_of_their_mean_size": 6.7}}}, {"quantity": "binding of the last atom, against a lone adatom, in eV", "methods_and_checks": ["Slab DFT in our DFT code, on the lowest flat and heaped clusters that a search with learned potentials and DFT found. Each semilocal method relaxed those, and any hybrid's or VASP's values are single points. A positive binding is a gain. One that breaks or much stretches a bond of the slab counts as reacted, and is used only where no other was found, or where most clusters react. A cluster is heaped if an atom sits on top of others, or stands over 1.2 Å above one and clearly further from the slab, so an upright one counts. Any other is called flat, and can be tilted, puckered or even three-dimensional. Either may be a saddle. This method missed our own marks against measurements. In r²SCAN+rVV10, dimers' binding on metals had a median error of 47% (0.09 eV; always guessing the measured median gives 34%), too strong in 6 of 14, with the right sign in 10 of 11 changes over 0.1 eV. Lone atoms' binding, nearly all on metals, had a median error of 26% (0.53 eV; always guessing the measured median gives 15%), too strong in 21 of 26, with the right sign in 48 of 62 changes over 0.1 eV. Whether the flat cluster of six is the lower gave the observed wetting in 50 of 59 pairs, and wrongly said 'wets' in 9 and 'does not wet' in 0, while guessing that metals alone are wetted gets 50. No nitride, silica or passivated face was among these. The search can miss a form's lowest cluster, and the slab, its mesh or a sheet's cell can be too small. A search of twice the effort from another seed, on 25 random pairs whose surface mostly stays intact, ended over 0.1 eV lower for 8 of 129 structures and as much higher for 1 (by at most 1.2 eV, or 11% of that one's binding against free atoms). It found 6 forms that the first hadn't, and missed 3. With a denser mesh (and a metal one layer thicker) or a wider sheet, the binding per atom of 12 clusters of four against free atoms moved by at most 0.09 eV (2%). Heaped less flat moved by at most 0.11 eV (10% of its mean size), but for one case whose new search missed the lowest heap, by 2.0 eV."], "members": [{"member": "2 atoms", "note": "Its own record lists doubts.", "r²SCAN+rVV10": 2.06, "PBEsol": 2.76, "rev-vdW-DF2": 2.67, "HSE06+D3(BJ)": 2.11}, {"member": "3 atoms", "note": "Its own record lists doubts.", "r²SCAN+rVV10": 2.15, "PBEsol": 2.45, "rev-vdW-DF2": 2.22}, {"member": "4 atoms", "note": "Its flat form's atoms differ in height by 0.8 Å, so that form isn't a level layer. Its own record lists doubts.", "r²SCAN+rVV10": 3.15, "PBEsol": 3.68, "rev-vdW-DF2": 3.36}, {"member": "5 atoms", "note": "Its own record lists doubts.", "r²SCAN+rVV10": 1.25, "PBEsol": 1.56, "rev-vdW-DF2": 1.44}, {"member": "6 atoms", "note": "Its own record lists doubts.", "r²SCAN+rVV10": 2.22, "PBEsol": 2.69, "rev-vdW-DF2": 2.46}], "agreement": {"margin": 0.05, "all methods": {"on_each_member's_sign": {"agree": 5, "disagree": 0}, "on_each_pair's_order": {"agree": 8, "disagree": 2}}, "PBEsol against r²SCAN+rVV10": {"on_each_member's_sign": {"agree": 5, "disagree": 0}, "on_each_pair's_order": {"agree": 8, "disagree": 2}, "mean_difference": 0.462, "mean_absolute_difference_as_percent_of_the_mean_size": 21.3, "mean_absolute_difference_in_changes_between_members_as_percent_of_their_mean_size": 25.8}, "rev-vdW-DF2 against r²SCAN+rVV10": {"on_each_member's_sign": {"agree": 5, "disagree": 0}, "on_each_pair's_order": {"agree": 8, "disagree": 2}, "mean_difference": 0.264, "mean_absolute_difference_as_percent_of_the_mean_size": 12.2, "mean_absolute_difference_in_changes_between_members_as_percent_of_their_mean_size": 28.5}}}]}